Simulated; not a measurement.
{"subject": "Diffusion of the Ni interstitial along the Σ11 (113)[1-10] symmetric tilt boundary of NiSi2 (fluorite)", "series": ["Interstitials diffusing along the Σ11 (113)[1-10] symmetric tilt boundary of NiSi2 (fluorite), in which the moving element changes", "Diffusion of the Ni interstitial along grain boundaries of NiSi2 (fluorite), in which the boundary changes"], "method": "Plane-wave PAW r²SCAN, at a cutoff of 480 eV, with no spin–orbit coupling, zero-point energy, tunnelling or entropy. The periodic cell has 126 sites and one defect, 8.5 Å from its images. Its size is fixed, as are the atoms at its second boundary, 11.7 Å away. The perfect crystal's cell has 96 sites, and meshes that are about as dense. A learned potential proposed the defect's forms and the hops between them, some of several atoms at once, within about 4.5 Å of the boundary. An optimiser of ours then relaxed on r²SCAN's forces the forms that might be lowest, and the forms and saddles of the lowest routes, aiming at 0.03 eV/Å, on 5 k-points and with a Gaussian smearing of 0.25 eV. Those runs had no spin. Each relaxed hop was traced from end to end, in steps that move no atom by more than about 1 Å, so a short one may have no points but its ends and its top. No frequencies were calculated. Each energy is a single point on 35 k-points, with a search for lower electronic states, extrapolated from a smearing of 0.15 eV. There the program solves a few k-points and interpolates to the rest, and the search's trials take a coarser mesh. The other methods are such single points on r²SCAN's deciding structures, on 35 k-points, scaled to their own volume of NiSi2: PBEsol (360 eV, lengths × 1.0007) and RPBE (360 eV, lengths × 1.0174). Lengths, charges and moments are r²SCAN's. A route is a chain of hops that carries the defect on without end, at least partly along the named direction, and its migration barrier is its highest point over that defect's lowest form. Forms with Ni on the other element's site, beside an extra atom of that, were sought too, and a barrier counts from one if it's lowest. Hops to them weren't sought systematically, though any that turned up count, and that atom wasn't followed away. The clean boundary has the crystal's composition, and a strongly bound defect may mean that a real one doesn't. Each migration barrier counts from the lowest state in its own cell, so where the boundary binds the mover it can have a higher one than the crystal and still carry more.", "known_errors": "In random cases without a gap, a second search, twice as hard and on another potential, changed the easiest direction's value by 0.03 eV on average (2% of the mean value), and by over 0.1 eV in 4 of 32, and the other direction's by 0.02 eV on average (1% of the mean value), and by over 0.1 eV in 3 of 32. In tests, mostly of metals' grain boundaries, a new search in a cell of about twice the area changed the easiest direction's value by 0.15 eV on average (8% of the mean value), and by over 0.1 eV in 7 of 12, and the other direction's by 0.13 eV on average (6% of the mean value), and by over 0.1 eV in 3 of 11. One ordered boundary or interface at 0 K isn't a real one, which is more disordered and has many routes. ", "lab_check": "Too few measurements could be compared to pass or fail our migration barriers in conducting compounds. The mean error of r²SCAN was 1.56 eV for 3 loosely measured activation energies of guests in films of TiN (205% of their size, with all of ours too high). Such measurements disagree widely, and a film may have open gaps between its grains.", "clean_boundary": {"method": "r²SCAN", "crystal": "fluorite", "sigma": 11, "disorientation_deg": 50.48, "energy_J_m2": 0.734, "excess_volume_A": 0.31, "work_of_separation_J_m2": 2.15, "roomiest_hole_radius_A": 2.31, "roomiest_hole_radius_in_the_bulk_A": 2.33, "repeat_in_coincidence_cells": 1, "found_by": "A search of 2,707 trials on interatomic potentials, ranked by the learned PET-MAD, varied the grains' slide, the boundary's number of atoms and its repeat, at the crystal's composition. r²SCAN relaxed the lowest candidates, and this is the lowest of those that ended soundly, or the simplest that ties with it.", "parted_faces": "That work of separation is to the faces that its cut leaves. "}, "doubts": ["Some of these results are doubtful; see the notes after them."], "in_the_perfect_crystal": [{"defect": "the Ni interstitial", "searched": {"PET-MAD": {"starts": 144, "forms": 6, "paths": 185}, "r²SCAN": {"forms": 6, "paths": 1}}, "forms": [{"form": "A", "atoms_between_sites": ["Ni"], "Ni_atom_farthest_off_a_site": {"neighbours_A": {"Si": [2.4, 2.4, 2.41, 2.41, 2.41, 2.41, 2.42, 2.42], "Ni": [2.71, 2.71, 2.71, 2.71, 2.72, 2.73]}, "next_atom_beyond_those_A": 4.46, "Voronoi_volume_A3": 10.6, "from_the_nearest_Ni_site_A": 2.68, "Bader_charge_e": -0.13}, "host_atoms_well_off_their_sites": 1, "over_the_lowest_form_eV": {"r²SCAN": 0.0}}, {"form": "B", "antisites": ["Ni on Si"], "atoms_between_sites": ["Si"], "Ni_atom_farthest_off_a_site": {"neighbours_A": {"Si": [2.14, 2.35, 2.35, 2.35], "Ni": [2.31, 2.56, 2.56, 2.56]}, "next_atom_beyond_those_A": 3.06, "Voronoi_volume_A3": 12.9, "from_the_nearest_Ni_site_A": 1.98, "Bader_charge_e": -0.4}, "host_atoms_well_off_their_sites": 2, "over_the_lowest_form_eV": {"r²SCAN": 1.45}}, {"form": "C", "antisites": ["Ni on Si", "Si on Ni"], "atoms_between_sites": ["Ni"], "Ni_atom_farthest_off_a_site": {"neighbours_A": {"Si": [2.28, 2.28, 2.29, 2.3, 2.49, 2.5, 2.57], "Ni": [2.48, 2.54, 2.69, 2.7, 2.78, 2.79]}, "next_atom_beyond_those_A": 3.15, "Voronoi_volume_A3": 10.5, "from_the_nearest_Ni_site_A": 2.4, "Bader_charge_e": -0.3}, "host_atoms_well_off_their_sites": 3, "over_the_lowest_form_eV": {"r²SCAN": 1.47}}, {"form": "D", "antisites": ["Ni on Si", "Si on Ni"], "atoms_between_sites": ["Ni"], "Ni_atom_farthest_off_a_site": {"neighbours_A": {"Si": [2.16, 2.27, 2.28, 2.31, 2.47, 2.67, 2.68, 2.76], "Ni": [2.43, 2.56, 2.57]}, "next_atom_beyond_those_A": 3.03, "Voronoi_volume_A3": 10.6, "from_the_nearest_Ni_site_A": 2.25, "Bader_charge_e": -0.47}, "host_atoms_well_off_their_sites": 3, "over_the_lowest_form_eV": {"r²SCAN": 1.68}}, {"form": "E", "antisites": ["Ni on Si", "Ni on Si", "Si on Ni"], "atoms_between_sites": ["Si"], "Ni_atom_farthest_off_a_site": {"neighbours_A": {"Si": [2.25, 2.52, 2.52, 2.65, 2.65, 2.66, 2.68], "Ni": [2.5, 2.51, 2.51]}, "next_atom_beyond_those_A": 3.42, "Voronoi_volume_A3": 13.8, "from_the_nearest_Ni_site_A": 2.27, "Bader_charge_e": -0.13}, "host_atoms_well_off_their_sites": 4, "over_the_lowest_form_eV": {"r²SCAN": 3.0}}, {"form": "F", "atoms_between_sites": ["Ni", "Ni"], "Ni_atom_farthest_off_a_site": {"neighbours_A": {"Si": [2.37, 2.37, 2.39, 2.39, 2.41, 2.41, 2.42, 2.43], "Ni": [2.66, 2.68, 2.7, 2.72, 2.75]}, "next_atom_beyond_those_A": 3.82, "Voronoi_volume_A3": 10.6, "from_the_nearest_Ni_site_A": 2.68, "Bader_charge_e": -0.23}, "host_atoms_well_off_their_sites": 2, "over_the_lowest_form_eV": {"r²SCAN": 3.05}}], "main_hops": [{"hop": 1, "between_forms": ["A", "B"], "atoms_that_move_A": [["Ni", 2.24], ["Si", 1.77]], "Ni_at_the_top": {"neighbours_A": {"Si": [2.15, 2.24, 2.24, 2.37], "Ni": [2.35, 2.4, 2.41]}, "next_atom_beyond_those_A": 3.03, "Voronoi_volume_A3": 12.7, "Bader_charge_e": -0.51}, "top_over_its_two_ends_eV": {"r²SCAN": [1.69, 0.24]}, "top_over_the_lowest_form_eV": {"r²SCAN": 1.69}}], "lowest_route_in_any_direction": {"hops_in_a_repeat": 2, "repeat_A": 3.8, "highest_hop": 1, "migration_barrier_eV": {"r²SCAN": 1.69, "PBEsol": 1.6, "RPBE": 1.4}}}], "at_the_boundary": [{"defect": "the Ni interstitial", "searched": {"PET-MAD": {"starts": 204, "forms": 50, "paths": 1173}, "r²SCAN": {"forms": 17, "paths": 12, "further_tops_looked_at": 28}}, "forms": [{"form": "A", "antisites": ["Ni on Si"], "atoms_between_sites": ["Si", "Si", "Si", "Si", "Si", "Si"], "Ni_atom_farthest_off_a_site": {"height_A": 1.4, "neighbours_A": {"Si": [2.31, 2.34, 2.44, 2.56, 2.57, 2.66], "Ni": [2.42, 2.56, 2.57, 2.6]}, "next_atom_beyond_those_A": 3.53, "Voronoi_volume_A3": 12.8, "from_the_nearest_Ni_site_A": 2.24}, "host_atoms_well_off_their_sites": 5, "over_the_lowest_form_eV": {"r²SCAN": 0.0}}, {"form": "B", "antisites": ["Ni on Si"], "atoms_between_sites": ["Si", "Si", "Si", "Si"], "Ni_atom_farthest_off_a_site": {"height_A": 1.4, "neighbours_A": {"Si": [2.31, 2.34, 2.45, 2.55, 2.57, 2.65], "Ni": [2.42, 2.56, 2.57, 2.59]}, "next_atom_beyond_those_A": 3.53, "Voronoi_volume_A3": 12.8, "from_the_nearest_Ni_site_A": 2.23}, "host_atoms_well_off_their_sites": 4, "over_the_lowest_form_eV": {"r²SCAN": 0.0}}, {"form": "C", "atoms_between_sites": ["Ni", "Si", "Si", "Si", "Si"], "Ni_atom_farthest_off_a_site": {"height_A": 1.0, "neighbours_A": {"Si": [2.11, 2.3, 2.4, 2.4, 2.58, 2.58], "Ni": [2.38, 2.38, 2.67]}, "next_atom_beyond_those_A": 3.59, "Voronoi_volume_A3": 12.1, "from_the_nearest_Ni_site_A": 2.12, "Bader_charge_e": -0.62}, "host_atoms_well_off_their_sites": 2, "over_the_lowest_form_eV": {"r²SCAN": 0.04}}, {"form": "D", "antisites": ["Ni on Si"], "atoms_between_sites": ["Si", "Si", "Si"], "Ni_atom_farthest_off_a_site": {"height_A": 0.0, "neighbours_A": {"Si": [2.31, 2.39, 2.53, 2.54, 2.7, 2.7], "Ni": [2.41, 2.76, 2.77, 2.84, 2.84]}, "next_atom_beyond_those_A": 3.36, "Voronoi_volume_A3": 13.7, "from_the_nearest_Ni_site_A": 1.99}, "host_atoms_well_off_their_sites": 4, "over_the_lowest_form_eV": {"r²SCAN": 0.05}}, {"form": "E", "atoms_between_sites": ["Ni", "Si", "Si", "Si", "Si"], "Ni_atom_farthest_off_a_site": {"height_A": 0.99, "neighbours_A": {"Si": [2.1, 2.31, 2.4, 2.41, 2.57, 2.58], "Ni": [2.36, 2.38, 2.68]}, "next_atom_beyond_those_A": 3.6, "Voronoi_volume_A3": 12.1, "from_the_nearest_Ni_site_A": 2.11, "Bader_charge_e": -0.61}, "host_atoms_well_off_their_sites": 2, "over_the_lowest_form_eV": {"r²SCAN": 0.14}}, {"form": "F", "atoms_between_sites": ["Ni", "Si", "Si", "Si"], "Ni_atom_farthest_off_a_site": {"height_A": 0.83, "neighbours_A": {"Si": [2.34, 2.38, 2.4, 2.42, 2.56], "Ni": [2.42, 2.45, 2.49]}, "next_atom_beyond_those_A": 3.14, "Voronoi_volume_A3": 13.7, "from_the_nearest_Ni_site_A": 2.21}, "host_atoms_well_off_their_sites": 4, "over_the_lowest_form_eV": {"r²SCAN": 0.14}}, {"form": "G", "atoms_between_sites": ["Ni", "Si", "Si"], "Ni_atom_farthest_off_a_site": {"height_A": 1.13, "neighbours_A": {"Si": [2.17, 2.31, 2.37, 2.42, 2.48, 2.49], "Ni": [2.39, 2.39, 2.52]}, "next_atom_beyond_those_A": 3.32, "Voronoi_volume_A3": 11.8, "from_the_nearest_Ni_site_A": 2.08, "Bader_charge_e": -0.45}, "host_atoms_well_off_their_sites": 3, "over_the_lowest_form_eV": {"r²SCAN": 0.23}}, {"form": "H", "atoms_between_sites": ["Ni", "Si", "Si", "Si", "Si"], "Ni_atom_farthest_off_a_site": {"height_A": 1.08, "neighbours_A": {"Si": [2.23, 2.31, 2.31, 2.34, 2.51, 2.51, 2.83], "Ni": [2.51, 2.51, 2.78]}, "next_atom_beyond_those_A": 3.24, "Voronoi_volume_A3": 12.4, "from_the_nearest_Ni_site_A": 2.37, "Bader_charge_e": -0.41}, "host_atoms_well_off_their_sites": 1, "over_the_lowest_form_eV": {"r²SCAN": 0.34}}, {"form": "I", "atoms_between_sites": ["Ni", "Si", "Si", "Si", "Si"], "Ni_atom_farthest_off_a_site": {"height_A": 1.16, "neighbours_A": {"Si": [2.12, 2.27, 2.31, 2.42, 2.51], "Ni": [2.34, 2.41, 2.49]}, "next_atom_beyond_those_A": 3.35, "Voronoi_volume_A3": 12.4, "from_the_nearest_Ni_site_A": 2.1, "Bader_charge_e": -0.53}, "host_atoms_well_off_their_sites": 2, "over_the_lowest_form_eV": {"r²SCAN": 0.37}}, {"form": "J", "atoms_between_sites": ["Ni", "Si", "Si", "Si", "Si", "Si"], "Ni_atom_farthest_off_a_site": {"height_A": 1.16, "neighbours_A": {"Si": [2.12, 2.27, 2.31, 2.43, 2.51], "Ni": [2.34, 2.41, 2.49]}, "next_atom_beyond_those_A": 3.35, "Voronoi_volume_A3": 12.4, "from_the_nearest_Ni_site_A": 2.02, "Bader_charge_e": -0.53}, "host_atoms_well_off_their_sites": 3, "over_the_lowest_form_eV": {"r²SCAN": 0.37}}, {"form": "K", "atoms_between_sites": ["Ni", "Ni", "Si", "Si", "Si", "Si"], "Ni_atom_farthest_off_a_site": {"height_A": 1.35, "neighbours_A": {"Si": [2.2, 2.2, 2.27, 2.31]}, "next_atom_beyond_those_A": 2.59, "Voronoi_volume_A3": 13.1, "from_the_nearest_Ni_site_A": 1.62, "Bader_charge_e": -0.48}, "host_atoms_well_off_their_sites": 3, "over_the_lowest_form_eV": {"r²SCAN": 0.62}}, {"form": "L", "antisites": ["Ni on Si"], "atoms_between_sites": ["Si", "Si", "Si"], "Ni_atom_farthest_off_a_site": {"height_A": 1.38, "neighbours_A": {"Si": [2.25, 2.33, 2.45, 2.52, 2.66, 2.67], "Ni": [2.42, 2.49, 2.62, 2.64]}, "next_atom_beyond_those_A": 3.33, "Voronoi_volume_A3": 13.1, "from_the_nearest_Ni_site_A": 2.22}, "host_atoms_well_off_their_sites": 4, "over_the_lowest_form_eV": {"r²SCAN": 0.64}}, {"form": "M", "antisites": ["Ni on Si"], "atoms_between_sites": ["Si", "Si", "Si"], "Ni_atom_farthest_off_a_site": {"height_A": 1.23, "neighbours_A": {"Si": [2.22, 2.38, 2.41, 2.42], "Ni": [2.43, 2.49, 2.55]}, "next_atom_beyond_those_A": 2.92, "Voronoi_volume_A3": 14.3, "from_the_nearest_Ni_site_A": 2.17}, "host_atoms_well_off_their_sites": 3, "over_the_lowest_form_eV": {"r²SCAN": 1.09}}, {"form": "N", "atoms_between_sites": ["Ni", "Si", "Si", "Si", "Si", "Si"], "Ni_atom_farthest_off_a_site": {"height_A": 0.82, "neighbours_A": {"Si": [2.34, 2.35, 2.36, 2.36, 2.4, 2.43], "Ni": [2.38, 2.41, 2.61]}, "next_atom_beyond_those_A": 3.42, "Voronoi_volume_A3": 12.2, "from_the_nearest_Ni_site_A": 1.99, "Bader_charge_e": -0.36}, "host_atoms_well_off_their_sites": 5, "over_the_lowest_form_eV": {"r²SCAN": 1.17}}, {"form": "O", "atoms_between_sites": ["Ni", "Si", "Si", "Si"], "Ni_atom_farthest_off_a_site": {"height_A": 1.41, "neighbours_A": {"Si": [2.28, 2.35, 2.36, 2.56, 2.68], "Ni": [2.38, 2.43, 2.62]}, "next_atom_beyond_those_A": 2.89, "Voronoi_volume_A3": 13.2, "from_the_nearest_Ni_site_A": 2.08, "Bader_charge_e": -0.19}, "host_atoms_well_off_their_sites": 3, "over_the_lowest_form_eV": {"r²SCAN": 1.39}}], "main_hops": [{"hop": 1, "between_forms": ["C", "I"], "atoms_that_move_A": [["Si", 1.15], ["Si", 0.92]], "Si_at_the_top": {"height_A": 0.5, "neighbours_A": {"Ni": [2.36, 2.37, 2.46], "Si": [2.54, 2.73, 2.77, 2.84, 2.85]}, "next_atom_beyond_those_A": 3.14, "Voronoi_volume_A3": 16.6, "Bader_charge_e": 0.34}, "top_over_its_two_ends_eV": {"r²SCAN": [0.41, 0.09]}, "top_over_the_lowest_form_eV": {"r²SCAN": 0.46}}, {"hop": 2, "between_forms": ["J", "C"], "atoms_that_move_A": [["Si", 1.15], ["Si", 0.93]], "Si_at_the_top": {"height_A": 0.5, "neighbours_A": {"Ni": [2.36, 2.38, 2.46], "Si": [2.53, 2.73, 2.76, 2.84, 2.86]}, "next_atom_beyond_those_A": 3.14, "Voronoi_volume_A3": 16.6, "Bader_charge_e": 0.34}, "top_over_its_two_ends_eV": {"r²SCAN": [0.09, 0.42]}, "top_over_the_lowest_form_eV": {"r²SCAN": 0.46}}, {"hop": 3, "between_forms": ["I", "K"], "atoms_that_move_A": [["Ni", 1.46]], "Ni_at_the_top": {"height_A": 1.47, "neighbours_A": {"Si": [2.18, 2.25, 2.27, 2.29, 2.46], "Ni": [2.55]}, "next_atom_beyond_those_A": 2.8, "Voronoi_volume_A3": 13.4, "Bader_charge_e": -0.54}, "top_over_its_two_ends_eV": {"r²SCAN": [0.29, 0.04]}, "top_over_the_lowest_form_eV": {"r²SCAN": 0.66}}, {"hop": 4, "between_forms": ["K", "J"], "atoms_that_move_A": [["Ni", 1.49]], "Ni_at_the_top": {"height_A": 1.47, "neighbours_A": {"Si": [2.18, 2.25, 2.27, 2.29, 2.47], "Ni": [2.55]}, "next_atom_beyond_those_A": 2.79, "Voronoi_volume_A3": 13.4, "Bader_charge_e": -0.54}, "top_over_its_two_ends_eV": {"r²SCAN": [0.04, 0.29]}, "top_over_the_lowest_form_eV": {"r²SCAN": 0.67}}, {"hop": 5, "between_forms": ["B", "N"], "atoms_that_move_A": [["Si", 1.51], ["Si", 1.38], ["Si", 1.31], ["Si", 1.24], ["Ni", 1.09], ["Si", 1.02]], "Si_at_the_top": {"height_A": 0.67, "neighbours_A": {"Ni": [2.16, 2.19, 2.5, 2.58], "Si": [2.37, 2.55, 2.61]}, "next_atom_beyond_those_A": 2.79, "Voronoi_volume_A3": 14.2, "Bader_charge_e": 0.5}, "top_over_its_two_ends_eV": {"r²SCAN": [1.41, 0.25]}, "top_over_the_lowest_form_eV": {"r²SCAN": 1.41}}, {"hop": 6, "between_forms": ["N", "L"], "atoms_that_move_A": [["Si", 1.34], ["Si", 1.3], ["Ni", 1.08], ["Si", 1.03]], "Si_at_the_top": {"height_A": 0.0, "neighbours_A": {"Ni": [2.26, 2.32, 2.35], "Si": [2.48, 2.52, 2.55, 2.57]}, "next_atom_beyond_those_A": 2.89, "Voronoi_volume_A3": 13.9}, "top_over_its_two_ends_eV": {"r²SCAN": [0.29, 0.82]}, "top_over_the_lowest_form_eV": {"r²SCAN": 1.46}}, {"hop": 7, "between_forms": ["O", "C"], "atoms_that_move_A": [["Si", 1.65], ["Ni", 1.04], ["Si", 0.96]], "Si_at_the_top": {"height_A": 0.61, "neighbours_A": {"Ni": [2.25, 2.29, 2.36], "Si": [2.34, 2.37]}, "next_atom_beyond_those_A": 2.75, "Voronoi_volume_A3": 14.5, "Bader_charge_e": 0.46}, "top_over_its_two_ends_eV": {"r²SCAN": [0.09, 1.44]}, "top_over_the_lowest_form_eV": {"r²SCAN": 1.48}}, {"hop": 8, "between_forms": ["M", "O"], "atoms_that_move_A": [["Ni", 2.05]], "Ni_at_the_top": {"height_A": 1.51, "neighbours_A": {"Si": [2.24, 2.37, 2.5, 2.57], "Ni": [2.4, 2.42, 2.57]}, "next_atom_beyond_those_A": 2.86, "Voronoi_volume_A3": 14.4}, "top_over_its_two_ends_eV": {"r²SCAN": [0.46, 0.16]}, "top_over_the_lowest_form_eV": {"r²SCAN": 1.55}}], "lowest_route_along_[1-10]": {"hops_in_a_repeat": 4, "repeat_A": {"[1-10]": 3.81, "[33-2]": 0.0}, "highest_hop": 4, "migration_barrier_eV": {"r²SCAN": 0.67, "PBEsol": 0.6, "RPBE": 0.56}}, "lowest_route_along_[33-2]": {"hops_in_a_repeat": 8, "repeat_A": {"[1-10]": 1.9, "[33-2]": 6.32}, "highest_hop": 8, "migration_barrier_eV": {"r²SCAN": 1.55, "PBEsol": 1.59, "RPBE": 1.28}}}], "result": {"in the perfect crystal": {"migration_barrier_eV": {"r²SCAN": 1.69, "PBEsol": 1.6, "RPBE": 1.4}}, "along [1-10]": {"migration_barrier_eV": {"r²SCAN": 0.67, "PBEsol": 0.6, "RPBE": 0.56}}, "along [33-2]": {"migration_barrier_eV": {"r²SCAN": 1.55, "PBEsol": 1.59, "RPBE": 1.28}}, "segregation_energy_eV_negative_if_bound": {"r²SCAN": -1.65, "PBEsol": -1.48, "RPBE": -1.48}, "easiest_top_over_the_lowest_state_in_the_perfect_crystal_eV": {"r²SCAN": -0.98, "PBEsol": -0.88, "RPBE": -0.92}, "easiest_direction_less_the_perfect_crystal_eV": {"r²SCAN": -1.03, "PBEsol": -1.0, "RPBE": -0.84}, "agreement": "The methods agree on the sign. In r²SCAN, PBEsol and RPBE the migration barrier is lower along the boundary. They span 0.19 eV, or 18% of the largest.", "with_the_segregation_energy_counted": {"about": "That difference plus the segregation energy is the change in the activation energy of the flux that this defect carries, while it's dilute and in equilibrium with the perfect crystal. A strongly bound one soon fills its sites, and then gains less. Another defect may carry more.", "easiest_direction_less_the_perfect_crystal_eV": {"r²SCAN": -2.68, "PBEsol": -2.48, "RPBE": -2.32}, "agreement": "The methods agree on the sign. In r²SCAN, PBEsol and RPBE that flux has a lower activation energy along the boundary. They span 0.36 eV, or 13% of the largest."}, "log10_rates": {"about": "The common logarithm of (kT/h) exp(−E/kT), per second, with that migration barrier as E. The prefactor is assumed, and entropies and correlation are left out, so it may be off by a few powers of ten. It's for a defect that is already there.", "at_100_C": {"easiest direction": {"r²SCAN": 3.8, "PBEsol": 4.8, "RPBE": 5.3, "spread": 1.5}, "perfect crystal": {"r²SCAN": -9.9, "PBEsol": -8.7, "RPBE": -6.0, "spread": 3.9}}, "at_400_C": {"easiest direction": {"r²SCAN": 8.1, "PBEsol": 8.7, "RPBE": 9.0, "spread": 0.9}, "perfect crystal": {"r²SCAN": 0.5, "PBEsol": 1.2, "RPBE": 2.7, "spread": 2.2}}}}, "structures": {"of": "the Ni interstitial, at the boundary, relaxed in r²SCAN", "cell_A": [[5.7128, -6.3158, 0.0], [5.7128, 6.3158, 0.0], [0.0, 0.0, 23.3645]], "boundary_at_z_A": 11.68, "symbols": "Si Si Si Si Si Si Si Si Si Si Si Si Ni Ni Ni Ni Ni Ni Ni Ni Ni Si Si Si Si Si Si Si Si Si Si Si Si Si Si Si Si Si Si Si Si Si Si Si Si Si Si Si Si Si Si Si Si Si Si Si Si Si Si Si Si Si Si Si Si Si Si Si Si Si Si Si Si Si Si Si Si Si Si Si Si Si Si Si Si Si Si Si Si Si Si Si Si Ni Ni Ni Ni Ni Ni Ni Ni Ni Ni Ni Ni Ni Ni Ni Ni Ni Ni Ni Ni Ni Ni Ni Ni Ni Ni Ni Ni Ni Ni Ni Ni Ni Ni", "lowest_form_A": [[1.29, 2.95, 0.0], [3.23, 4.45, 0.0], [5.58, 6.23, 1.33], [5.58, 6.23, 22.03], [5.1, 2.95, 0.0], [7.04, 4.45, 0.0], [9.38, 6.23, 1.33], [9.38, 6.23, 22.03], [8.91, 2.95, 0.0], [10.85, 4.45, 0.0], [13.19, 6.23, 1.33], [13.19, 6.23, 22.03], [1.74, 0.5, 0.0], [1.96, 3.96, 1.94], [1.96, 3.96, 21.42], [5.55, 0.5, 0.0], [5.77, 3.96, 1.94], [5.77, 3.96, 21.42], [9.36, 0.5, 0.0], [9.58, 3.96, 1.94], [9.58, 3.96, 21.42], [1.86, 1.63, 2.09], [3.84, 3.43, 3.04], [1.89, 5.14, 3.84], [1.89, 0.53, 4.57], [3.78, 2.29, 5.34], [1.91, 4.04, 6.3], [3.8, 5.77, 7.08], [3.8, 1.2, 7.81], [1.96, 2.92, 8.55], [3.88, 4.77, 9.67], [-1.93, 1.77, 12.7], [1.71, 1.45, 10.79], [3.04, 3.49, 11.73], [0.02, 0.08, 12.85], [3.81, 4.72, 13.83], [1.92, 2.9, 14.74], [3.8, 1.24, 15.55], [3.81, 5.82, 16.27], [1.9, 4.05, 17.06], [3.79, 2.32, 18.03], [1.9, 0.56, 18.8], [1.91, 5.15, 19.52], [3.84, 3.45, 20.31], [1.86, 1.63, 21.28], [5.68, 1.63, 2.09], [7.65, 3.43, 3.05], [5.71, 5.13, 3.86], [5.69, 0.52, 4.55], [7.6, 2.29, 5.35], [5.71, 3.99, 6.26], [7.61, 5.77, 7.09], [7.59, 1.16, 7.73], [5.68, 2.83, 8.64], [7.52, 4.71, 9.59], [3.81, -0.01, 10.41], [5.18, 1.96, 11.71], [7.22, 3.25, 11.68], [3.75, 0.1, 13.04], [7.61, 4.71, 13.82], [5.7, 2.93, 14.76], [7.59, 1.19, 15.64], [7.6, 5.82, 16.27], [5.71, 4.07, 17.04], [7.6, 2.32, 18.04], [5.7, 0.56, 18.81], [5.71, 5.15, 19.51], [7.64, 3.45, 20.31], [5.67, 1.63, 21.28], [9.48, 1.62, 2.09], [11.45, 3.43, 3.06], [9.52, 5.14, 3.84], [9.52, 0.54, 4.57], [11.42, 2.28, 5.36], [9.52, 4.06, 6.29], [11.43, 5.77, 7.1], [11.42, 1.11, 7.87], [9.53, 3.0, 8.53], [11.42, 4.77, 9.62], [7.54, 0.12, 10.35], [9.63, 1.51, 10.49], [12.06, 3.46, 11.74], [7.54, 0.16, 13.09], [11.39, 4.76, 13.81], [9.54, 3.0, 14.87], [11.44, 1.22, 15.58], [11.42, 5.82, 16.3], [9.52, 4.08, 17.1], [11.42, 2.31, 18.03], [9.51, 0.56, 18.82], [9.52, 5.15, 19.52], [11.46, 3.45, 20.32], [9.48, 1.63, 21.28], [3.79, 1.09, 3.34], [3.79, 4.59, 5.1], [1.89, 1.71, 6.55], [1.92, 5.23, 8.34], [3.65, 5.83, 11.81], [3.84, 2.4, 13.6], [1.89, 5.25, 15.08], [1.9, 1.75, 16.84], [3.81, 4.63, 18.23], [3.79, 1.1, 20.03], [7.6, 1.09, 3.36], [7.63, 4.59, 5.11], [5.68, 1.7, 6.51], [5.7, 5.11, 8.19], [7.68, 2.34, 9.63], [7.66, 5.67, 11.73], [7.67, 2.4, 13.76], [5.71, 5.29, 15.04], [5.69, 1.76, 16.85], [7.61, 4.62, 18.24], [7.6, 1.1, 20.03], [11.41, 1.08, 3.35], [11.43, 4.59, 5.13], [9.53, 1.73, 6.55], [9.51, 5.29, 8.33], [11.46, 2.52, 9.66], [11.43, 5.94, 11.73], [11.38, 2.43, 13.68], [9.52, 5.3, 15.09], [9.52, 1.76, 16.86], [11.43, 4.62, 18.25], [11.41, 1.1, 20.02], [-0.06, 0.0, 10.29], [3.75, 2.3, 9.84]], "top_of_the_easiest_route_A": [[1.29, 2.95, 0.0], [3.23, 4.45, 0.0], [5.58, 6.23, 1.33], [5.58, 6.23, 22.03], [5.1, 2.95, 0.0], [7.04, 4.45, 0.0], [9.38, 6.23, 1.33], [9.38, 6.23, 22.03], [8.91, 2.95, 0.0], [10.85, 4.45, 0.0], [13.19, 6.23, 1.33], [13.19, 6.23, 22.03], [1.74, 0.5, 0.0], [1.96, 3.96, 1.94], [1.96, 3.96, 21.42], [5.55, 0.5, 0.0], [5.77, 3.96, 1.94], [5.77, 3.96, 21.42], [9.36, 0.5, 0.0], [9.58, 3.96, 1.94], [9.58, 3.96, 21.42], [1.86, 1.62, 2.09], [3.84, 3.44, 3.05], [1.89, 5.14, 3.85], [1.88, 0.54, 4.56], [3.78, 2.3, 5.34], [1.89, 4.06, 6.3], [3.79, 5.8, 7.1], [3.79, 1.16, 7.72], [1.86, 2.93, 8.54], [3.79, 4.7, 9.58], [-0.07, 0.08, 10.37], [1.87, 1.8, 10.85], [3.63, 3.28, 11.78], [0.14, 0.08, 13.02], [3.9, 4.67, 13.81], [1.84, 2.92, 14.77], [3.82, 1.25, 15.25], [3.83, 5.8, 16.27], [1.91, 4.06, 17.06], [3.81, 2.3, 18.02], [1.92, 0.56, 18.77], [1.9, 5.14, 19.51], [3.84, 3.44, 20.3], [1.87, 1.63, 21.28], [5.67, 1.63, 2.08], [7.64, 3.44, 3.05], [5.7, 5.14, 3.85], [5.7, 0.54, 4.56], [7.6, 2.3, 5.34], [5.7, 4.05, 6.3], [7.6, 5.79, 7.09], [7.59, 1.21, 7.83], [5.68, 2.93, 8.56], [7.57, 4.71, 9.56], [3.81, 0.1, 10.28], [5.64, 1.86, 11.02], [8.27, 3.46, 11.64], [3.8, -0.02, 12.99], [7.63, 4.65, 13.75], [5.8, 2.97, 14.86], [7.61, 1.15, 15.58], [7.67, 5.81, 16.27], [5.73, 4.05, 17.08], [7.6, 2.29, 18.03], [5.69, 0.55, 18.79], [5.72, 5.15, 19.52], [7.65, 3.44, 20.31], [5.67, 1.63, 21.28], [9.48, 1.62, 2.08], [11.45, 3.44, 3.06], [9.51, 5.14, 3.85], [9.5, 0.55, 4.58], [11.38, 2.3, 5.34], [9.51, 4.03, 6.32], [11.42, 5.78, 7.09], [11.38, 1.2, 7.79], [9.47, 2.87, 8.66], [11.43, 4.72, 9.57], [7.62, 0.1, 10.38], [9.49, 1.52, 12.48], [10.72, 3.44, 11.63], [7.53, 0.02, 13.01], [11.42, 4.66, 13.74], [9.49, 2.87, 14.81], [11.43, 1.2, 15.61], [11.42, 5.78, 16.24], [9.52, 4.05, 17.06], [11.44, 2.3, 18.01], [9.51, 0.55, 18.81], [9.52, 5.14, 19.52], [11.46, 3.44, 20.31], [9.49, 1.63, 21.28], [3.78, 1.09, 3.35], [3.8, 4.61, 5.13], [1.87, 1.73, 6.53], [1.9, 5.26, 8.33], [3.78, 2.36, 9.62], [3.78, 5.7, 11.71], [2.33, 1.74, 12.98], [1.95, 5.2, 15.02], [1.95, 1.76, 16.79], [3.82, 4.62, 18.24], [3.79, 1.09, 20.03], [7.6, 1.09, 3.34], [7.61, 4.61, 5.13], [5.7, 1.73, 6.53], [5.69, 5.26, 8.31], [7.49, 2.39, 9.78], [7.65, 5.87, 11.61], [7.6, 2.32, 13.62], [5.76, 5.27, 15.06], [5.7, 1.73, 16.82], [7.62, 4.61, 18.24], [7.59, 1.09, 20.02], [11.39, 1.09, 3.35], [11.42, 4.6, 5.13], [9.48, 1.74, 6.55], [9.51, 5.22, 8.31], [11.44, 2.38, 9.73], [11.37, 5.89, 11.65], [11.35, 2.33, 13.63], [9.53, 5.19, 15.02], [9.51, 1.73, 16.84], [11.43, 4.61, 18.23], [11.42, 1.1, 20.01], [4.87, 2.0, 13.15]]}, "notes_on_the_results": {"doubts": ["For the Ni interstitial, at the boundary: its lowest form has an atom on another element's site, and might come apart.", "For the Ni interstitial, at the boundary: its route along [33-2] passes a form with an atom on another element's site, and such routes weren't sought systematically.", "For the Ni interstitial, in the perfect crystal: its route in any direction passes a form with an atom on another element's site, and such routes weren't sought systematically."]}, "run_times": ["search for forms and paths on the learned potential PET-MAD (127 atoms): 6,829 s on 16 vCPUs (AMD EPYC).", "r²SCAN relaxations of forms, paths and saddles in the DFT code, 41 runs (97 to 127 atoms): 166 to 1,689 s each on 8 vCPUs (AMD EPYC, Intel Xeon).", "search for forms and paths on the learned potential PET-MAD, 11 runs (97 to 127 atoms): 4 to 3,344 s each on 8 vCPUs (AMD EPYC).", "r²SCAN single point, with a search for lower electronic states, in the DFT code, 24 runs (126 to 127 atoms): 26 to 38 s each on one H200.", "PBEsol stresses of the perfect crystal, for its lattice, in the DFT code (3 atoms): 6 s on 16 vCPUs (AMD EPYC).", "PBEsol single point, with a search for lower electronic states, in the DFT code, 5 runs (127 atoms): 14 to 17 s each on one H200.", "RPBE stresses of the perfect crystal, for its lattice, in the DFT code (3 atoms): 6 s on 16 vCPUs (AMD EPYC).", "RPBE single point, with a search for lower electronic states, in the DFT code, 5 runs (127 atoms): 15 to 19 s each on one H200.", "PBEsol single point, with a search for lower electronic states, in the DFT code, 4 runs (96 to 126 atoms): 146 to 327 s each on 8 vCPUs (AMD EPYC, Intel Xeon).", "RPBE single point, with a search for lower electronic states, in the DFT code, 4 runs (96 to 126 atoms): 197 to 335 s each on 8 vCPUs (AMD EPYC).", "r²SCAN single point, with a search for lower electronic states, in the DFT code, 8 runs (96 to 97 atoms): 339 to 528 s each on 8 vCPUs (AMD EPYC)."]}